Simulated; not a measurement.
{"formula": "AgOsCl6", "space_group": "P4_2/m", "property": "magnetic ordering temperature, exchange couplings and magnons", "method": {"name": "r²SCAN fit to collinear orders' energies, with a classical Monte Carlo", "program": "The DFT code and UppASD 6.0.2", "known_error": "On insulators in our tests, it came within a quarter of the measured ordering temperature for 8 of 17, and was mostly too high."}, "notes": ["The couplings are from the energies of collinear orders, with the relaxed crystal held. 11 runs were made, in cells of up to 32 atoms. The k-meshes have 24 to 75 points.", "The Curie–Weiss temperature is much rougher than an ordering temperature, and can have the wrong sign where couplings compete.", "A coupling's neighbours are the number of such pairs that an atom of its first site has, on average.", "With the same couplings, quantum spins S would have mean-field and Curie–Weiss temperatures (S + 1)/S times as large as these classical ones.", "The values leave out spin–orbit coupling.", "The remaining notes are on the crystal's structure and ground state.", "With spin–orbit coupling a gap in r²SCAN is usually too narrow, so it needn't be nearer the real one than the gap without.", "The magnetic orders were compared without spin–orbit coupling, which is strong on Os, and can change which is lowest.", "r²SCAN can choose the wrong magnetic order, or give one to a crystal that really has none."], "caution": "Some of these results are doubtful; see the notes after them.", "values": {"neel_temperature_K": 36, "mean_field_temperature_K": 97, "curie_weiss_temperature_K": -129, "model_keeps_the_order": true, "magnon_bandwidth_meV": 19, "fastest_magnon_speed_km_per_s": 13, "mean_spins_with_what_they_induce_μB": {"Os": 3.0}, "chief_couplings": [{"pair": "Os–Os", "distance_Å": 6.15, "neighbours": 2, "spins": "opposed", "J_meV": -9.9}, {"pair": "Os–Os", "distance_Å": 6.15, "neighbours": 2, "spins": "opposed", "J_meV": -2.9}, {"pair": "Os–Os", "distance_Å": 6.9, "neighbours": 8, "spins": "half opposed", "J_meV": -0.9}, {"pair": "Os–Os", "distance_Å": 8.7, "neighbours": 2, "spins": "parallel", "J_meV": -0.24}]}, "structure": {"cell": {"a": 6.152, "c": 10.706}, "sites": [["Ag", "2e", 0, 0, 0.25], ["Os", "2c", 0, 0.5, 0], ["Cl", "4j", 0.2332, 0.2087, 0], ["Cl", "8k", 0.2087, 0.6656, 0.1533]], "relaxed_in": "r²SCAN", "starting_structure": "a guess, made by putting other elements into another crystal's structure, and relaxing or resizing it with learned potentials"}, "ground_state": {"method": "r²SCAN", "program": "dft", "energy_above_hull_meV_per_atom": 0, "magnetic_order": "antiferromagnetic"}, "notes_on_the_results": {"notes": ["They are fitted to E = −Σ J e·e over pairs of unit vectors, so a positive J favours parallel spins. There are 4 couplings, out to 8.7 Å, which take in those of longer bonds. The fit has no separate term for one bond within that reach, at 8.70 Å, so its coupling is either missing or taken in by others. The fit misses the energies by 0.12 meV per spin, where those energies span 29 meV per spin.", "All of one atom's couplings add up to: Os +25.0 meV. In such a sum each counts as positive where it favours this order. In the model, parallel spins lie 29 meV per spin above this order, with the structure held.", "In the model this order is stable against every small turn, so no spiral, canting or other order lies lower.", "In one direction its order has next to no stiffness, since its layers or chains are hardly coupled or since couplings cancel, and a lone layer or chain of such spins never quite orders. So the Monte Carlo's figure is only an estimate: the temperature at which the order spreads across the finite sample that was simulated, or across one of its layers. Whether and where the real crystal orders would depend on its anisotropy and on quantum fluctuations, which are left out.", "The magnons are from linear spin-wave theory without anisotropy. The lowest branch's long waves travel at up to 11 km/s. Another branch, with little or no gap, reaches 13 km/s, by the same theory in our own scripts. The second is taken as the magnons' speed.", "The remaining notes are on the crystal's structure and ground state.", "The ground state's band edges weren't searched for again with spin–orbit coupling, so its gap with that may be too wide.", "Without a U, the gap in r²SCAN of a compound with moments on an open d shell can be several times too narrow."]}, "run_times": {"this_property": ["r²SCAN single point, 11 runs (spin-polarised): from 11 s (16 atoms, 75 k-points) to 50 s (32 atoms, 32 k-points) on 16 vCPUs (Intel Xeon), summing to 5.2 min.", "UppASD, classical Heisenberg Monte Carlo temperature scan with the model's ground state and spin waves (4 spins and 28 couplings per cell, supercells of some thousands of spins): 38 s on 16 vCPUs (AMD EPYC).", "Together these used 93 vCPU-minutes."]}}